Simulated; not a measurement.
{"formula": "LaGdTl6", "space_group": "P4/mmm", "property": "Bader charges", "method": {"name": "r²SCAN, with Bader's analysis of the density", "program": "our DFT code", "known_error": "In our tests on over 100 crystals, our DFT code's and VASP's mean charges of an element differed by 0.01 e in the median, and by about 0.3 e at most, in perchlorates, where our DFT code's match a calculation with all the electrons."}, "notes": ["A Bader charge is not an oxidation state: in a salt it's usually smaller, and in an alloy it also counts how the atoms share the space.", "Our own script averages the atoms' charges, and gives any maximum of the density on a bond between two like atoms of a non-metal or metalloid to those atoms.", "Electrons between the atoms, as in an electride, count as an atom's unless the density has a maximum there.", "The values leave out spin–orbit coupling.", "The remaining notes are on the crystal's structure and ground state.", "r²SCAN can choose the wrong magnetic order in a metal."], "structure": {"cell": {"a": 4.806, "c": 9.612}, "sites": [["La", "1a", 0, 0, 0], ["Gd", "1b", 0, 0, 0.5], ["Tl", "1c", 0.5, 0.5, 0], ["Tl", "1d", 0.5, 0.5, 0.5], ["Tl", "4i", 0, 0.5, 0.2557]], "relaxed_in": "r²SCAN", "starting_structure": "a guess, made by putting other elements into another crystal's structure, and relaxing or resizing it with learned potentials"}, "values": {"mean_charges_e": {"La": 1.36, "Gd": 1.41, "Tl": -0.46}, "mean_basin_volumes_Å3": {"La": 24.1, "Gd": 20.5, "Tl": 29.6}}, "ground_state": {"method": "r²SCAN", "program": "our DFT code", "energy_above_hull_meV_per_atom": 0, "magnetic_order": "antiferromagnetic"}, "run_times": {"this_property": ["Our DFT code, r²SCAN single point with Bader charges (16 atoms, 200 k-points, spin-polarised): 36 s on 16 vCPUs (Intel Xeon)."]}}